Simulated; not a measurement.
{"material": "amorphous Si₇₁Sc₂₀La₉ oxide", "family": "silicate, aluminate and oxynitride glasses", "design": {"Al": 0, "Mg": 0, "Sr": 0, "La": 9, "Y": 0, "Sc": 20, "Ta": 0, "Ti": 0, "nitrogen": 0}, "nominal_atomic_percent": {"Si": 24.87, "Sc": 7.0, "La": 3.15, "O": 64.97}, "method": "One small cell of this glass, which a learned potential quenched from the melt. r²SCAN in the DFT code relaxed the atoms without spin, in a cell whose volume the potential had set, and HSE06 was run on the result. A gap lies between a cell's highest filled and lowest empty levels at Γ, so tail and defect states count. The formation energy is from the elements' crystals and O₂ and N₂ molecules, with no correction. The quench is many orders of magnitude faster than any real melt's, and the glass has no hydrogen or pores, so a deposited film may be denser or lighter. This composition may crystallise or unmix when it is really melted.", "check_against_measurements": "None of these values has been checked against measurements.", "atoms_in_the_cell": {"La": 3, "O": 52, "Sc": 5, "Si": 20}, "shows_crystalline_order": false, "formation_energy_ev_per_atom": -3.11, "r2scan_gap_ev": 4.403, "hse06_gap_ev": 5.673, "relaxation": {"converged": true, "steps": 8, "energy_change_ev": -0.116, "largest_force_left_ev_per_angstrom": 0.026}, "structure_from_the_learned_potential": {"cubic_cell_side_angstrom": 10.522, "positions_angstrom": {"La": [[0.616, 1.354, 9.787], [3.691, 7.821, 0.361], [2.217, 4.985, 6.965]], "O": [[1.855, 0.011, 3.805], [7.527, 6.274, 0.949], [3.621, 4.176, 1.376], [5.013, 8.504, 2.477], [4.277, 6.038, 3.125], [5.334, 9.69, 0.047], [8.389, 3.393, 6.815], [4.686, 10.382, 8.115], [5.837, 3.298, 5.876], [10.358, 1.735, 6.12], [7.693, 0.326, 2.932], [4.585, 5.88, 10.176], [9.622, 8.45, 8.647], [5.784, 1.614, 1.318], [5.733, 1.131, 4.413], [7.207, 3.609, 0.103], [2.083, 0.778, 7.969], [8.109, 0.32, 5.578], [10.142, 9.87, 2.541], [0.135, 4.343, 5.762], [3.711, 8.067, 4.652], [1.648, 6.376, 0.568], [6.529, 1.312, 9.374], [1.724, 8.487, 2.019], [8.648, 7.312, 5.907], [4.788, 3.173, 9.818], [3.431, 1.89, 5.694], [4.299, 3.42, 3.793], [9.184, 0.454, 8.059], [0.742, 6.194, 3.098], [2.546, 4.36, 9.354], [8.462, 6.919, 3.3], [3.696, 6.731, 6.966], [1.471, 7.177, 5.847], [6.157, 4.491, 2.331], [7.158, 9.429, 8.746], [0.565, 6.071, 8.125], [1.557, 0.459, 1.119], [7.885, 2.624, 4.367], [2.67, 9.033, 9.274], [9.27, 1.589, 1.529], [9.09, 10.328, 10.512], [8.77, 4.257, 2.074], [0.129, 3.442, 0.415], [7.828, 8.956, 1.589], [9.898, 7.369, 1.166], [0.047, 9.715, 6.16], [2.863, 9.36, 6.596], [7.728, 5.1, 4.902], [6.212, 7.287, 4.559], [0.227, 3.324, 8.209], [0.234, 3.243, 3.139]], "Sc": [[1.854, 0.555, 5.674], [10.318, 7.651, 6.963], [5.941, 10.224, 1.891], [0.709, 5.074, 9.808], [10.052, 4.915, 3.884]], "Si": [[10.023, 3.246, 6.785], [9.908, 3.038, 1.807], [8.727, 9.688, 9.033], [7.376, 4.678, 1.305], [7.39, 3.644, 5.557], [4.834, 7.462, 3.705], [8.396, 7.427, 1.737], [9.497, 0.338, 6.442], [3.087, 10.029, 8.107], [5.892, 10.345, 9.188], [6.059, 2.419, 10.477], [7.38, 1.083, 4.339], [8.907, 10.452, 1.7], [7.712, 6.757, 4.761], [0.862, 7.093, 1.792], [4.565, 4.501, 2.644], [2.951, 7.795, 6.034], [1.252, 10.064, 2.402], [3.89, 4.442, 10.283], [4.761, 2.388, 4.967]]}}, "structure_relaxed_by_dft": {"cubic_cell_side_angstrom": 10.522, "positions_angstrom": {"La": [[0.666, 1.362, 9.776], [3.685, 7.8, 0.35], [2.263, 5.058, 6.977]], "O": [[1.84, 0.009, 3.81], [7.496, 6.292, 0.947], [3.586, 4.158, 1.41], [5.051, 8.469, 2.458], [4.246, 6.038, 3.143], [5.327, 9.727, 0.061], [8.403, 3.409, 6.803], [4.712, 10.403, 8.121], [5.859, 3.282, 5.874], [10.38, 1.748, 6.129], [7.689, 0.315, 2.923], [4.553, 5.848, 10.187], [9.626, 8.454, 8.638], [5.806, 1.622, 1.34], [5.758, 1.123, 4.402], [7.165, 3.646, 0.098], [2.112, 0.766, 7.979], [8.145, 0.331, 5.563], [10.128, 9.864, 2.548], [0.151, 4.357, 5.756], [3.68, 8.114, 4.582], [1.631, 6.347, 0.588], [6.535, 1.33, 9.395], [1.708, 8.453, 2.053], [8.649, 7.298, 5.902], [4.736, 3.135, 9.858], [3.465, 1.85, 5.684], [4.299, 3.426, 3.823], [9.195, 0.458, 8.057], [0.704, 6.165, 3.117], [2.517, 4.328, 9.382], [8.424, 6.94, 3.299], [3.758, 6.75, 6.879], [1.482, 7.22, 5.865], [6.128, 4.507, 2.33], [7.166, 9.44, 8.772], [0.597, 6.098, 8.139], [1.57, 0.412, 1.113], [7.897, 2.625, 4.355], [2.727, 8.99, 9.229], [9.248, 1.585, 1.521], [9.141, 10.31, 10.508], [8.747, 4.27, 2.059], [0.112, 3.443, 0.42], [7.82, 8.969, 1.551], [9.878, 7.358, 1.18], [0.069, 9.735, 6.162], [2.893, 9.386, 6.575], [7.739, 5.092, 4.889], [6.179, 7.257, 4.597], [0.221, 3.348, 8.212], [0.185, 3.221, 3.137]], "Sc": [[1.869, 0.547, 5.674], [10.324, 7.653, 6.965], [5.904, 10.223, 1.891], [0.704, 5.062, 9.795], [10.029, 4.882, 3.887]], "Si": [[10.041, 3.268, 6.781], [9.877, 3.041, 1.789], [8.743, 9.691, 9.032], [7.346, 4.701, 1.307], [7.405, 3.641, 5.546], [4.829, 7.457, 3.702], [8.37, 7.435, 1.735], [9.521, 0.358, 6.448], [3.122, 10.026, 8.101], [5.905, 10.364, 9.201], [6.048, 2.429, 10.492], [7.405, 1.081, 4.325], [8.904, 10.454, 1.685], [7.702, 6.755, 4.764], [0.844, 7.063, 1.808], [4.54, 4.509, 2.658], [2.971, 7.83, 5.998], [1.239, 10.035, 2.403], [3.854, 4.422, 10.322], [4.782, 2.373, 4.965]]}}, "run_times": ["a learned potential's quench at 7 K/ps in LAMMPS, 4 melts to a run, 4 runs (400 to 402 atoms): 5,274 to 5,338 s each on 4 vCPUs (AMD EPYC).", "a learned potential's quench of 6 small cells in LAMMPS (80 atoms): 245 s on 4 vCPUs (AMD EPYC).", "r²SCAN relaxation, 6 runs (80 atoms): 33 to 63 s each on 16 vCPUs (AMD EPYC, Intel Xeon).", "r²SCAN single point, 6 runs (80 atoms): 6 to 15 s each on 16 vCPUs (AMD EPYC, Intel Xeon).", "HSE06 single point, 6 runs (80 atoms): 12 to 16 s each on 16 vCPUs (AMD EPYC)."]}